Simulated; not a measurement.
{"formula": "Zn2GeAs4", "space_group": "Pnma", "property": "lattice thermal conductivity", "of": {"temperature_K": 300}, "method": {"name": "the phonons' Boltzmann equation with three-phonon, four-phonon and isotope scattering, and wave-like tunnelling between branches, on forces from r²SCAN", "program": "The DFT code, phono3py 4.13 and FourPhonon 1.3, with our own scripts for the force constants", "known_error": "In our test of r²SCAN near 300 K on 44 crystals that are bonded in three dimensions, it lay typically 13% above single crystals' measured values and 50% above polycrystals', and one in ten was off by a factor of 2."}, "notes": ["The crystal is taken as perfectly ordered, and any mixing of its elements on one kind of site, as in a solid solution, would usually lower the conductivity, and greatly if their masses differ widely.", "The conductivity is a mean over directions, for the perfect lattice as it is at 0 K, whether or not that survives to this temperature.", "The force constants were fitted to the forces in 50 randomly displaced supercells, with Born charges found by perturbation theory with r²SCAN.", "The strongest bonds set the cubic forces' share, which says little of a loosely held atom.", "The carriers' medians are weighted by the heat that each mode carries, and that of the free path needn't be the product of the other two. These medians follow whichever modes still carry the heat, so more scattering can raise them.", "Branches are counted from the lowest at each wavevector.", "The phonons' mesh has 245 wavevectors, and a listed mode's share of the heat is that of all its equivalent wavevectors together. The modes nearest Γ also stand for the longer waves that the mesh misses, so their shares, and those of the lowest frequencies, depend on the mesh.", "Tunnelling between branches is in the conductivity, and is left out of the shares of the heat and of the medians.", "An element's sites are numbered in the order in which the structure lists them.", "Wavevectors q are in the reciprocal axes of the conventional cell."], "structure": {"cell": {"a": 6.918, "b": 7.42, "c": 11.838}, "sites": [["Zn", "8d", 0.0913, 0.012, 0.1257], ["Ge", "4c", 0.4172, 0.25, 0.9149], ["As", "4c", 0.0761, 0.25, 0.9711], ["As", "4c", 0.1104, 0.25, 0.4124], ["As", "8d", 0.0613, 0.5079, 0.6844]], "relaxed_in": "r²SCAN", "starting_structure": "a guess, made by putting other elements into another crystal's structure, and relaxing or resizing it with learned potentials"}, "values": {"conductivity_W_per_m_K": 4.8, "conductivity_by_axis_W_per_m_K": {"a": 4.1, "b": 5.6, "c": 4.7}, "isotopically_pure_conductivity_W_per_m_K": 4.9, "conductivity_in_100_nm_grains_W_per_m_K": 2.5, "conductivity_by_axis_within_one_100_nm_grain_W_per_m_K": {"a": 2.1, "b": 3.0, "c": 2.6}, "frequency_below_which_heat_is_carried_in_100_nm_grains_cm-1": {"50%": 47, "90%": 99}, "percent_of_heat_by_the_lowest_three_branches_in_100_nm_grains": 56, "lattice_thermal_diffusivity_mm2_per_s": 2.7, "isochoric_heat_capacity_MJ_per_m3_K": 1.8, "heat_carriers": {"median_free_path_nm": 96, "median_speed_km_per_s": 2.2, "median_lifetime_ps": 42, "percent_of_heat_capacity_that_carries_half_the_heat": 0.56}, "frequency_below_which_heat_is_carried_cm-1": {"50%": 37, "90%": 80}, "percent_of_heat_by_frequency_cm-1": {"0 to 20": 17, "20 to 30": 21, "30 to 40": 23, "40 to 50": 12, "50 to 60": 10, "60 to 70": 4, "70 to 80": 3, "80 to 90": 3, "90 to 100": 2, "over 100": 5}, "percent_of_heat_by_branch": {"1": 27, "2": 27, "3": 21, "4": 5, "5": 3, "6": 1, "7 to 84": 16}, "modes_that_carry_the_most_heat": [{"branch": 3, "at": "q = (0, 1/7, 0)", "equivalent_wavevectors": 2, "frequency_cm-1": 29, "speed_km_per_s": 4.2, "lifetime_ps": 100, "percent_of_heat": 4.0}, {"branch": 1, "at": "q = (0, 0, 1/5)", "equivalent_wavevectors": 2, "frequency_cm-1": 14, "speed_km_per_s": 2.5, "lifetime_ps": 230, "percent_of_heat": 2.7}, {"branch": 3, "at": "q = (1/7, 0, 1/5)", "equivalent_wavevectors": 4, "frequency_cm-1": 38, "speed_km_per_s": 3.9, "lifetime_ps": 43, "percent_of_heat": 2.6}, {"branch": 3, "at": "q = (1/7, 0, 0)", "equivalent_wavevectors": 2, "frequency_cm-1": 29, "speed_km_per_s": 4.1, "lifetime_ps": 62, "percent_of_heat": 2.6}, {"branch": 3, "at": "q = (1/7, 1/7, 0)", "equivalent_wavevectors": 4, "frequency_cm-1": 37, "speed_km_per_s": 3.6, "lifetime_ps": 47, "percent_of_heat": 2.5}, {"branch": 2, "at": "q = (1/7, 1/7, 1/5)", "equivalent_wavevectors": 8, "frequency_cm-1": 29, "speed_km_per_s": 2.4, "lifetime_ps": 60, "percent_of_heat": 2.4}, {"branch": 1, "at": "q = (1/7, 1/7, 1/5)", "equivalent_wavevectors": 8, "frequency_cm-1": 24, "speed_km_per_s": 2.2, "lifetime_ps": 67, "percent_of_heat": 2.2}, {"branch": 2, "at": "q = (0, 1/7, 1/5)", "equivalent_wavevectors": 4, "frequency_cm-1": 19, "speed_km_per_s": 2.2, "lifetime_ps": 130, "percent_of_heat": 2.2}], "heat_capacity_weighted_anharmonic_linewidth_percent_of_frequency": 1.5, "cubic_forces_at_classical_thermal_displacements_percent_of_harmonic": 18, "four_phonon_percent_of_heat_carrying_phonons_scattering": 7, "tunnelling_percent_of_conductivity": 4}, "ground_state": {"method": "r²SCAN", "program": "dft", "energy_above_hull_meV_per_atom": 59, "magnetic_order": "none"}, "notes_on_the_results": {"notes": ["The conductivity would be 8% higher without four-phonon scattering, and unchanged in the relaxation-time approximation.", "Our own correction for the longest sound waves, which phono3py's mesh samples poorly, gives 16% of the conductivity.", "The grains' walls are taken to scatter every phonon. The conductivity in grains includes 0.20 W/(m K) of tunnelling, which was calculated again with the walls' scattering added to the modes' widths. The values by axis within one grain include tunnelling.", "Tunnelling isn't calculated again for the mean values without four-phonon scattering and with one isotope of each element, but is held at 0.20 W/(m K).", "By the fitted force constants, the lowest optical mode at Γ is 46 cm⁻¹, moving the atoms mostly along b, with 72% of its kinetic energy on As (42% on As3 and 25% on As2) and 20% on Ge; and the lowest mode of the waves that double the cell, at q = (0, 0, 1/2), is 34 cm⁻¹, moving the atoms mostly along b, with 62% of its kinetic energy on As (33% on As3 and 18% on As2), 22% on Zn and 16% on Ge. Under 40 cm⁻¹ the fit can be off by tens of cm⁻¹, and can hide a weak instability. A mode can be low because its atoms are heavy, so these shares needn't show which atom is held most loosely.", "A separate calculation of its harmonic spectrum, by frozen waves, found no imaginary mode at its own wavevectors.", "The remaining notes are on the crystal's structure and ground state.", "At its size, the gap in r²SCAN is typically 20 to 40% too narrow, by our tests, and can be under half the real one."]}, "run_times": {"this_property": ["Drawing of randomly displaced supercells: 2 s on 4 vCPUs (Intel Xeon).", "r²SCAN single point, 54 runs: from 19 s (112 atoms, 4 k-points) to 2.4 min (140 atoms, 6 k-points) on 16 vCPUs, summing to 51 min.", "r²SCAN DFPT permittivity and Born charges with their ground state (28 atoms, 36 k-points, 168-point k-mesh for the density and further k-points of its own for the field's response): 15 min on 16 vCPUs (Intel Xeon).", "phono3py and FourPhonon, phonon Boltzmann transport with three-phonon scattering and randomly sampled four-phonon processes, after a fit of force constants to given forces (28 atoms, 245 three-phonon q-points): 4.4 min on 16 vCPUs (AMD EPYC).", "Together these used 19 vCPU-hours."]}}